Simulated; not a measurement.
{"material": "R-3 MgTiO₃(10-14) on Ia-3 Dy₂O₃(110)", "family": "junctions of semiconductors and insulators", "design": {"substrate": "Dy2O3", "film": "MgTiO3", "fit": 1}, "method": "One abrupt interface between two stoichiometric slabs in vacuum, at 0 K, with the film strained to the substrate. Indices are on the axes of each space group's standard setting. Each crystal was relaxed beforehand in r²SCAN+rVV10 in VASP. The learned potential PET-MAD ranked its faces and endings, and with D3 chose the arrangement, and but for magnetic metals and some other magnets set the film's thinning and inner displacements and each slab's far face, which DFT holds as they are. r²SCAN+rVV10 in our DFT code (PAW, 480 eV, dipole correction) relaxed up to 6 Å on each side of the interface, and the same atoms of each slab alone, for up to three pairs of endings. The values are those of the pair with the highest work of separation less the cost of its two cuts, which is the potential's less what the bare slabs gain in DFT. Band edges are those of the unstrained bulk crystals in HSE06, plus any spin–orbit shift from r²SCAN in VASP, lined up by the atoms' potentials in each slab's middle, and followed to the interface along any field there.", "check_against_measurements": {"summary": "The valence offsets were compared with published measurements on 103 pairs, whatever face was measured, and the conduction offsets on 40, many of them derived from measured gaps. They were 0.91 and 0.93 eV off (root mean square). Half of the valence offsets were within 0.38 eV, but 19 missed by over 1 eV, and the worst by 3.9 eV. Sorted afterwards, those with a face that is said to be made neutral by a partly filled plane, or with a warning of a field, did no better than predicting no change, and those with a gap of over 6 eV were about 1.2 eV off. The work and the dipole are unchecked. About a fifth of the library was added after this comparison: most of its magnets, ordered alloys and semimetals, every crystal of over 24 atoms, and those with Pr, Nd or a noble gas.", "properties": {"valence offset": {"bar": "missed, with a mean error in a change of 0.92 eV, against a bar of 0.35 and 1.76 for predicting no change", "least_change_taken_as_resolved": "0.95 eV"}, "conduction offset": {"bar": "missed, with a mean error in a change of 0.70 eV, against a bar of 0.35 and 1.42 for predicting no change", "least_change_taken_as_resolved": "0.95 eV"}}}, "known_limit": "Where our DFT code holds a lanthanide's 4f shell in the core, it uses pslibrary's PAW files with an added f projector. That projector was set by agreement with VASP, so a repeat in VASP isn't wholly independent. Our DFT code often warns that a k-mesh, which is shifted off Γ, lacks the crystal's symmetry. For 107 bulk crystals with that warning, the HSE06 gaps were within 0.1 eV of VASP's. Its effect on the slabs is untested.", "warnings": ["The 4f electrons of Dy are held in the core, as for a trivalent atom, by pslibrary's PAW files with an added f projector that was set by agreement with VASP.", "Only those faces of Dy₂O₃ that have small cells were tried, so it may have one of lower energy.", "Nothing tests how far the two crystals would react in time, or whether this interface could be grown. Other faces, endings or oxygen contents can give very different values."], "caution": "Some of these results are doubtful; see the notes after them.", "substrate": {"formula": "Dy2O3", "space_group": "Ia-3", "lattice_lengths_A": [10.57, 10.57, 10.57], "face": "(110)", "cells_in_the_ending": 1, "outer_planes_before_relaxing": "Dy₃O₃, DyO₃ at 0.4 Å, DyO₃ at 1.9 Å, Dy₃O₂ at 2.2 Å", "on_the_relaxed_bare_face": "each element's outermost atom lies at a depth of 0.0 Å for O and 0.0 Å for Dy", "hse06_gap_eV": 5.49, "r2scan_rvv10_gap_without_spin_orbit_coupling_eV": 4.43, "spin_orbit_coupling_included": true, "bare_ionisation_energy_eV": 5.86, "bare_electron_affinity_eV": 0.37}, "film": {"formula": "MgTiO3", "space_group": "R-3", "lattice_lengths_A": [5.045, 5.045, 13.805], "face": "(10-14)", "cells_in_the_ending": 1, "outer_planes_before_relaxing": "O, O₂ at 0.7 Å, MgTi at 1.1 Å, MgTi at 1.5 Å (the cut goes through a plane of O₂, and leaves it partly filled, with O)", "on_the_relaxed_bare_face": "each element's outermost atom lies at a depth of 0.0 Å for O, 1.0 Å for Ti and 1.1 Å for Mg", "note": "The lattice lengths are the unstrained crystal's, and the bare levels the strained film's.", "hse06_gap_eV": 5.27, "r2scan_rvv10_gap_without_spin_orbit_coupling_eV": 4.02, "spin_orbit_coupling_included": false, "bare_ionisation_energy_eV": 8.37, "bare_electron_affinity_eV": 3.1}, "fit": "2 cells of MgTiO₃(10-14) on 1 of Dy₂O₃(110), with [12-3-1] along [1-1-1], in 79.0 Å² and 240 atoms; the film is strained by +4.8% and +0.7% in the plane and −1.4% along its normal", "values": {"valence_offset_eV": -1.09, "conduction_offset_eV": -1.32, "work_of_separation_J_per_m2": 1.58, "shortest_distance_across_A": 1.86, "interface_dipole_eV": 1.42, "alignment": "staggered (type II), with the lower conduction edge in MgTiO₃ and the higher valence edge in Dy₂O₃"}, "standard_errors": {"work_of_separation_J_per_m2": 0.02, "valence_offset_eV": 0.01, "conduction_offset_eV": 0.01, "interface_dipole_eV": 0.09, "shortest_distance_across_A": 0.04}, "definitions": {"valence_offset_eV": "The film's valence edge less the substrate's.", "conduction_offset_eV": "The film's conduction edge less the substrate's.", "work_of_separation_J_per_m2": "The energy to part the interface into two relaxed slabs, with the film still strained.", "shortest_distance_across_A": "The shortest distance between an atom of the substrate and one of the film.", "interface_dipole_eV": "How far joining raises the film's levels against the substrate's, from where a common vacuum level puts them.", "standard_errors": "Rough allowances for tied endings, a field in a slab, charge in r²SCAN's bands or a semimetal's gap on the k-mesh. They aren't statistical, and leave out the method's own error."}, "search": ["the learned potential PET-MAD, with D3's dispersion, relaxed 64 placings of 2 pairs of endings, and has a work of separation of 1.65 J/m² for this one", "Dy₂O₃ ends, before relaxing and in one cell of its face, in Dy₃O₃, DyO₃ at 0.4 Å, DyO₃ at 1.9 Å, Dy₃O₂ at 2.2 Å", "MgTiO₃ ends, before relaxing and in one cell of its face, in O, O₂ at 0.7 Å, MgTi at 1.1 Å, MgTi at 1.5 Å (the cut goes through a plane of O₂, and leaves it partly filled, with O)", "the potential has no spin, and was given Y in place of Dy"], "other_endings": ["in the same DFT with Dy₂O₃ ending in DyO₃, Dy₃O₂ at 0.4 Å, O at 0.6 Å, Dy₃O₃ at 2.1 Å, which ranks 0.04 J/m² behind: valence offset −1.08 eV, conduction offset −1.30 eV, dipole +1.23 eV and work of separation 1.53 J/m², with a bare ionisation energy of 6.06 eV for Dy₂O₃ and Ti–O nearest across (its joined cell's furthest atom, of O, moved 0.56 Å)", "another pair of endings ties with the first, in this ranking or in the potential's alone, so its values could have come first"], "bonding": "shortest distance across 1.86 Å (Ti–O, the film's atom first); contacts within 1.17 times their covalent radii and 0.7 Å of both atoms' shortest: Ti–O 2.5 per nm² at 1.86–2.23 Å, Mg–O 5.1 per nm² at 2.12–2.22 Å, O–Dy 11.4 per nm² at 2.33–2.67 Å, Mg–Dy 1.3 per nm² at 2.90 Å, Ti–Dy 2.5 per nm² at 2.97–3.01 Å", "structure": {"cell_A": [[9.154, 0.0, 0.0], [-3.051, 8.63, 0.0], [0.0, 0.0, 50.4]], "symbols": "O Dy O O Dy Dy O O Dy O Dy O O O Dy Dy O O O Dy O Dy O O Dy Dy O O Dy O Dy O O O Dy Dy O O O Dy O Dy O O Dy Dy O O Dy O Dy O O O Dy Dy O O O Dy O Dy O O Dy Dy O O Dy O Dy O O O Dy Dy O O O Dy O Dy O O Dy Dy O O Dy O Dy O O O Dy Dy O O O Dy O O O Mg Ti Ti Mg O O O O O O Mg Ti Ti Mg O O O O O O Mg Ti Ti Mg O O O O O O Mg Ti Ti Mg O O O O O O Mg Ti Ti Mg O O O O O O Mg Ti Ti Mg O O O O O O Mg Ti Ti Mg O O O O O O Mg Ti Ti Mg O O O O O O Mg Ti Ti Mg O O O O O O Mg Ti Ti Mg O O O O O O Mg Ti Ti Mg O O O O O O Mg Ti Ti Mg O O O O O O Mg Ti Ti Mg O O O O O O Mg Ti Ti Mg O O O", "substrate_atoms": 100, "positions_from_the_learned_potential_A": [[0.85, 4.25, 6.87], [4.31, 0.21, 7.05], [3.82, 2.33, 6.93], [6.64, 5.92, 7.08], [1.54, 2.22, 7.23], [4.6, 6.52, 7.26], [2.44, 6.97, 7.13], [-0.66, 1.95, 7.44], [-1.24, 4.16, 7.41], [2.26, 0.02, 7.48], [1.72, 5.34, 8.58], [5.24, 7.82, 8.82], [5.24, 0.81, 8.88], [4.03, 5.22, 8.86], [4.4, 2.99, 8.97], [-1.71, 7.25, 8.89], [6.59, 3.38, 9.11], [2.08, 3.1, 9.15], [-0.47, 5.39, 9.11], [7.47, 1.25, 9.22], [-0.73, 8.53, 10.53], [4.37, 6.62, 10.65], [2.05, 6.43, 10.6], [-0.46, 2.31, 10.79], [-1.51, 4.32, 10.87], [1.52, 8.63, 10.88], [6.58, 6.33, 10.93], [4.05, 2.21, 11.1], [1.73, 2.02, 11.1], [6.84, 0.07, 11.19], [-1.33, 7.41, 12.49], [6.58, 3.23, 12.57], [4.05, 5.57, 12.58], [-0.47, 5.25, 12.66], [1.72, 5.67, 12.73], [7.82, 1.36, 12.73], [2.05, 3.46, 12.81], [0.85, 7.83, 12.89], [0.85, 0.8, 12.9], [4.38, 3.38, 12.97], [3.9, 8.62, 14.28], [7.43, 4.45, 14.36], [-2.32, 6.71, 14.37], [3.78, 1.84, 14.51], [4.58, 6.47, 14.6], [1.53, 2.16, 14.6], [-0.73, 2.48, 14.69], [2.32, 6.24, 14.83], [1.72, 8.49, 14.84], [5.25, 4.32, 14.92], [7.82, 0.94, 16.23], [2.2, 3.51, 16.31], [-0.85, 5.11, 16.32], [1.0, 0.86, 16.39], [-1.72, 7.27, 16.47], [4.38, 2.96, 16.47], [0.47, 7.7, 16.55], [5.11, 7.37, 16.63], [5.63, 1.09, 16.64], [1.33, 5.53, 16.71], [5.38, 4.23, 18.02], [1.33, 2.3, 18.1], [8.16, 2.11, 18.11], [2.58, 6.61, 18.25], [4.58, 0.0, 18.34], [-1.53, 4.32, 18.34], [3.53, 2.02, 18.43], [-2.05, 6.52, 18.57], [4.77, 6.33, 18.58], [0.73, 4.4, 18.66], [4.74, 3.1, 20.01], [0.48, 7.56, 20.07], [1.0, 1.28, 20.09], [5.63, 0.92, 20.15], [7.81, 1.33, 20.2], [1.71, 5.66, 20.23], [5.14, 7.77, 20.28], [6.96, 3.52, 20.41], [3.86, 5.12, 20.2], [-1.71, 7.7, 20.45], [0.81, 4.35, 21.86], [4.4, 0.11, 21.92], [3.76, 2.22, 21.85], [6.85, 6.15, 22.05], [1.54, 2.14, 22.14], [4.53, 6.4, 22.03], [2.31, 6.83, 22.16], [8.4, 1.84, 22.34], [-1.34, 4.14, 22.35], [-0.86, 8.59, 22.45], [1.88, 5.31, 23.75], [4.92, 7.55, 23.92], [5.34, 0.87, 24.1], [3.72, 4.65, 22.83], [4.49, 2.99, 23.89], [-1.84, 7.24, 23.9], [6.6, 3.53, 24.04], [1.66, 3.07, 24.19], [-0.33, 5.66, 24.6], [7.61, 1.08, 24.19], [-0.39, 2.56, 43.53], [4.31, 4.63, 42.85], [0.4, 5.5, 42.89], [5.67, 2.99, 42.42], [8.69, 0.93, 42.57], [-0.16, 3.87, 42.29], [5.68, 5.91, 42.03], [4.84, 7.77, 41.99], [7.08, 4.32, 41.92], [2.68, 6.24, 41.07], [-1.72, 6.76, 40.97], [-0.03, 4.5, 40.22], [5.24, 5.26, 40.16], [4.24, 7.09, 39.89], [7.34, 4.87, 39.92], [4.54, 3.62, 39.51], [1.5, 5.75, 39.5], [6.61, 3.25, 39.23], [5.79, 8.32, 39.18], [-1.69, 6.07, 38.47], [3.13, 6.55, 38.28], [4.78, 4.3, 37.55], [0.91, 5.04, 37.56], [6.04, 2.55, 37.23], [-0.08, 0.37, 37.22], [0.22, 3.43, 36.84], [6.31, 5.57, 36.83], [5.33, 7.39, 36.51], [7.57, 3.82, 36.52], [3.11, 5.88, 35.78], [-1.21, 6.39, 35.61], [0.43, 4.14, 34.88], [5.72, 4.88, 34.89], [4.75, 6.7, 34.56], [-1.37, 4.52, 34.55], [5.03, 3.27, 34.17], [8.07, 1.09, 34.16], [7.09, 2.91, 33.84], [6.28, 7.97, 33.85], [-1.24, 5.72, 33.11], [3.6, 6.22, 32.94], [5.24, 3.97, 32.21], [7.48, 0.4, 32.22], [6.5, 2.22, 31.9], [0.39, 0.04, 31.88], [3.73, 7.42, 31.51], [6.77, 5.24, 31.49], [5.8, 7.06, 31.17], [-1.12, 3.49, 31.18], [3.58, 5.56, 30.45], [-0.71, 6.03, 30.21], [3.97, 8.1, 29.52], [6.19, 4.58, 29.56], [5.19, 6.36, 29.19], [-0.86, 4.2, 29.18], [5.52, 3.0, 28.9], [8.59, 0.73, 28.96], [7.56, 2.48, 28.69], [-2.43, 7.62, 28.54], [-0.77, 5.23, 27.69], [4.03, 5.87, 27.6], [5.76, 3.46, 26.98], [4.75, 8.61, 26.55], [7.02, 1.82, 26.95], [-2.28, 8.27, 26.67], [4.19, 6.77, 25.95], [7.25, 4.57, 25.77], [6.38, 6.58, 25.93], [-0.73, 2.72, 25.8], [4.12, 4.93, 25.26], [2.66, 6.88, 43.53], [1.26, 0.31, 42.85], [6.5, 1.18, 42.89], [-0.43, 7.3, 42.42], [2.59, 5.25, 42.57], [2.89, 8.18, 42.29], [2.63, 1.6, 42.03], [1.79, 3.46, 41.99], [4.03, 0.0, 41.92], [-0.37, 1.93, 41.07], [4.38, 2.44, 40.97], [6.08, 0.18, 40.22], [2.18, 0.94, 40.16], [1.19, 2.78, 39.89], [4.29, 0.56, 39.92], [-1.56, 7.94, 39.51], [7.6, 1.44, 39.5], [0.51, 7.56, 39.23], [2.74, 4.01, 39.18], [4.41, 1.75, 38.47], [0.08, 2.24, 38.28], [-1.33, 8.62, 37.55], [7.01, 0.73, 37.56], [-0.06, 6.86, 37.23], [2.98, 4.69, 37.22], [3.27, 7.75, 36.84], [3.26, 1.26, 36.83], [2.28, 3.07, 36.51], [1.47, 8.13, 36.52], [0.06, 1.57, 35.78], [4.89, 2.07, 35.61], [3.48, 8.45, 34.88], [2.67, 0.56, 34.89], [1.69, 2.38, 34.56], [4.73, 0.21, 34.55], [-1.08, 7.58, 34.17], [1.96, 5.41, 34.16], [0.99, 7.22, 33.84], [3.22, 3.65, 33.85], [4.87, 1.4, 33.11], [0.55, 1.91, 32.94], [-0.86, 8.29, 32.21], [1.38, 4.71, 32.22], [0.4, 6.53, 31.9], [3.44, 4.36, 31.88], [0.68, 3.1, 31.51], [3.72, 0.93, 31.49], [2.75, 2.74, 31.17], [1.93, 7.8, 31.18], [0.58, 1.25, 30.47], [5.35, 1.69, 30.24], [0.92, 3.78, 29.51], [3.14, 0.21, 29.5], [2.14, 2.03, 29.18], [2.17, 8.49, 29.17], [-0.55, 7.24, 28.79], [2.42, 5.1, 28.84], [1.4, 6.84, 28.49], [3.67, 3.33, 28.61], [5.36, 0.88, 27.67], [0.99, 1.43, 27.57], [-0.39, 7.83, 26.77], [1.8, 4.2, 26.72], [0.68, 6.04, 26.47], [3.81, 3.85, 26.71], [1.11, 2.55, 25.89], [4.4, 0.32, 25.92], [3.5, 2.24, 25.91], [2.35, 6.99, 25.6], [0.89, 0.62, 25.06]], "relaxed_positions_A": [[0.85, 4.25, 6.87], [4.31, 0.21, 7.05], [3.82, 2.33, 6.93], [6.64, 5.92, 7.08], [1.54, 2.22, 7.23], [4.6, 6.52, 7.26], [2.44, 6.97, 7.13], [-0.66, 1.95, 7.44], [-1.24, 4.16, 7.41], [2.26, 0.02, 7.48], [1.72, 5.34, 8.58], [5.24, 7.82, 8.82], [5.24, 0.81, 8.88], [4.03, 5.22, 8.86], [4.4, 2.99, 8.97], [-1.71, 7.25, 8.89], [6.59, 3.38, 9.11], [2.08, 3.1, 9.15], [-0.47, 5.39, 9.11], [7.47, 1.25, 9.22], [-0.73, 8.53, 10.53], [4.37, 6.62, 10.65], [2.05, 6.43, 10.6], [-0.46, 2.31, 10.79], [-1.51, 4.32, 10.87], [1.52, 8.63, 10.88], [6.58, 6.33, 10.93], [4.05, 2.21, 11.1], [1.73, 2.02, 11.1], [6.84, 0.07, 11.19], [-1.33, 7.41, 12.49], [6.58, 3.23, 12.57], [4.05, 5.57, 12.58], [-0.47, 5.25, 12.66], [1.72, 5.67, 12.73], [7.82, 1.36, 12.73], [2.05, 3.46, 12.81], [0.85, 7.83, 12.89], [0.85, 0.8, 12.9], [4.38, 3.38, 12.97], [3.9, 8.62, 14.28], [7.43, 4.45, 14.36], [-2.32, 6.71, 14.37], [3.78, 1.84, 14.51], [4.58, 6.47, 14.6], [1.53, 2.16, 14.6], [-0.73, 2.48, 14.69], [2.32, 6.24, 14.83], [1.72, 8.49, 14.84], [5.25, 4.32, 14.92], [7.82, 0.94, 16.23], [2.2, 3.51, 16.31], [-0.85, 5.11, 16.32], [1.0, 0.86, 16.39], [-1.72, 7.27, 16.47], [4.38, 2.96, 16.47], [0.47, 7.7, 16.55], [5.11, 7.37, 16.63], [5.63, 1.09, 16.64], [1.33, 5.53, 16.71], [5.38, 4.23, 18.02], [1.33, 2.3, 18.1], [8.16, 2.11, 18.11], [2.58, 6.61, 18.25], [4.58, 0.0, 18.34], [-1.53, 4.32, 18.34], [3.53, 2.02, 18.43], [-2.05, 6.52, 18.57], [4.77, 6.33, 18.58], [0.73, 4.4, 18.66], [4.74, 3.1, 20.0], [0.48, 7.57, 20.08], [1.0, 1.27, 20.08], [5.63, 0.92, 20.15], [7.81, 1.34, 20.19], [1.72, 5.66, 20.22], [5.14, 7.77, 20.27], [6.96, 3.52, 20.41], [3.86, 5.12, 20.2], [-1.71, 7.7, 20.45], [0.82, 4.35, 21.85], [4.39, 0.11, 21.9], [3.77, 2.23, 21.84], [6.85, 6.16, 22.04], [1.55, 2.15, 22.11], [4.53, 6.41, 22.01], [2.32, 6.82, 22.16], [8.41, 1.84, 22.32], [-1.33, 4.15, 22.34], [-0.86, 8.59, 22.45], [1.9, 5.3, 23.73], [4.89, 7.53, 23.93], [5.36, 0.86, 24.08], [3.73, 4.65, 22.8], [4.49, 2.99, 23.88], [-1.83, 7.23, 23.9], [6.6, 3.52, 24.02], [1.67, 3.07, 24.16], [-0.35, 5.64, 24.57], [7.62, 1.09, 24.18], [-0.4, 2.55, 43.51], [4.3, 4.61, 42.82], [0.4, 5.48, 42.87], [5.67, 2.97, 42.39], [8.68, 0.92, 42.54], [-0.16, 3.85, 42.26], [5.67, 5.9, 42.01], [4.84, 7.76, 41.96], [7.07, 4.3, 41.89], [2.67, 6.23, 41.04], [-1.72, 6.75, 40.94], [-0.03, 4.48, 40.2], [5.23, 5.25, 40.13], [4.24, 7.08, 39.87], [7.33, 4.86, 39.89], [4.54, 3.61, 39.48], [1.49, 5.74, 39.47], [6.61, 3.24, 39.21], [5.79, 8.31, 39.15], [-1.7, 6.05, 38.44], [3.13, 6.54, 38.26], [4.77, 4.29, 37.52], [0.91, 5.03, 37.53], [6.03, 2.53, 37.21], [-0.08, 0.36, 37.19], [0.21, 3.42, 36.82], [6.3, 5.56, 36.8], [5.33, 7.38, 36.49], [7.56, 3.8, 36.49], [3.1, 5.87, 35.76], [-1.21, 6.37, 35.59], [0.43, 4.12, 34.85], [5.72, 4.86, 34.86], [4.74, 6.68, 34.54], [-1.37, 4.51, 34.52], [5.02, 3.25, 34.15], [8.06, 1.08, 34.14], [7.09, 2.9, 33.82], [6.27, 7.95, 33.82], [-1.24, 5.7, 33.09], [3.6, 6.21, 32.92], [5.24, 3.96, 32.18], [7.48, 0.38, 32.19], [6.5, 2.2, 31.87], [0.39, 0.03, 31.86], [3.73, 7.4, 31.48], [6.77, 5.23, 31.47], [5.79, 7.05, 31.15], [-1.12, 3.47, 31.15], [3.57, 5.55, 30.43], [-0.72, 6.01, 30.18], [3.96, 8.09, 29.49], [6.18, 4.57, 29.53], [5.18, 6.34, 29.15], [-0.87, 4.19, 29.16], [5.51, 2.99, 28.87], [8.58, 0.71, 28.93], [7.55, 2.47, 28.66], [-2.44, 7.61, 28.52], [-0.78, 5.21, 27.65], [4.03, 5.85, 27.56], [5.74, 3.45, 26.95], [4.76, 8.6, 26.54], [7.01, 1.81, 26.91], [-2.3, 8.25, 26.64], [4.18, 6.77, 25.9], [7.26, 4.56, 25.75], [6.37, 6.57, 25.91], [-0.73, 2.71, 25.77], [4.08, 4.92, 25.22], [2.66, 6.86, 43.51], [1.25, 0.3, 42.82], [6.5, 1.17, 42.87], [-0.43, 7.29, 42.39], [2.58, 5.23, 42.54], [2.89, 8.17, 42.26], [2.62, 1.59, 42.01], [1.79, 3.44, 41.96], [4.02, -0.01, 41.89], [-0.38, 1.92, 41.04], [4.38, 2.43, 40.94], [6.07, 0.17, 40.2], [2.18, 0.93, 40.13], [1.19, 2.76, 39.87], [4.28, 0.54, 39.89], [-1.56, 7.92, 39.48], [7.6, 1.43, 39.47], [0.5, 7.55, 39.21], [2.74, 3.99, 39.15], [4.4, 1.74, 38.44], [0.08, 2.22, 38.26], [-1.33, 8.6, 37.52], [7.01, 0.71, 37.53], [-0.07, 6.85, 37.21], [2.97, 4.67, 37.19], [3.26, 7.73, 36.82], [3.25, 1.24, 36.8], [2.28, 3.06, 36.49], [1.46, 8.12, 36.49], [0.05, 1.55, 35.76], [4.89, 2.06, 35.59], [3.48, 8.44, 34.85], [2.67, 0.55, 34.86], [1.69, 2.37, 34.54], [4.73, 0.19, 34.52], [-1.08, 7.57, 34.15], [1.96, 5.39, 34.14], [0.98, 7.21, 33.82], [3.22, 3.64, 33.82], [4.86, 1.39, 33.09], [0.55, 1.89, 32.92], [-0.86, 8.27, 32.18], [1.37, 4.7, 32.19], [0.4, 6.52, 31.87], [3.44, 4.34, 31.86], [0.68, 3.09, 31.48], [3.72, 0.91, 31.47], [2.74, 2.73, 31.15], [1.93, 7.79, 31.15], [0.57, 1.23, 30.44], [5.35, 1.68, 30.21], [0.91, 3.77, 29.49], [3.14, 0.2, 29.47], [2.13, 2.01, 29.14], [2.16, 8.47, 29.14], [-0.55, 7.23, 28.76], [2.41, 5.09, 28.81], [1.4, 6.83, 28.47], [3.66, 3.32, 28.59], [5.36, 0.86, 27.64], [1.0, 1.42, 27.53], [-0.4, 7.81, 26.74], [1.79, 4.19, 26.7], [0.68, 6.02, 26.44], [3.8, 3.85, 26.69], [1.11, 2.53, 25.85], [4.38, 0.3, 25.9], [3.47, 2.22, 25.89], [2.33, 6.98, 25.57], [0.87, 0.62, 25.03]], "largest_force_eV_per_A": 0.072}, "notes_on_the_results": {"warnings": ["MgTiO₃'s bare levels, and so the dipole, are those of its partly filled plane, and may be far from a real surface's. So may the line-up, where the crystals hardly bond.", "The joined cell has rearranged, moving an atom of O in Dy₂O₃ by 1.2 Å, and another search could end elsewhere."]}, "run_times": ["structure search with the learned potential PET-MAD and D3 (240 atoms): 790 s on 16 vCPUs (AMD EPYC).", "r²SCAN+rVV10 potentials and edges of a bulk crystal in our DFT code, 2 runs (10 to 40 atoms): 5 to 9 s each on 16 vCPUs (AMD EPYC).", "HSE06 band edges of a bulk crystal in our DFT code (40 atoms): 116 s on 60 vCPUs (AMD EPYC).", "HSE06 band edges of a bulk crystal in our DFT code (10 atoms): 7 s on 16 vCPUs (AMD EPYC).", "r²SCAN+rVV10 relaxation of a slab in our DFT code, 5 runs (100 to 240 atoms): 68 to 519 s each on 16 vCPUs (AMD EPYC, Intel Xeon).", "r²SCAN+rVV10 single point of a slab in our DFT code, 2 runs (240 atoms): 213 to 511 s each on 60 vCPUs (AMD EPYC).", "r²SCAN+rVV10 single point of a slab in our DFT code, 3 runs (100 to 140 atoms): 78 to 352 s each on 16 vCPUs (AMD EPYC)."]}